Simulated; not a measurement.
{"formula": "HfNb3O6", "space_group": "R-3", "property": "elastic stiffness", "method": {"name": "r²SCAN, from the stresses under strains of about 1% with the atoms relaxed, at 0 K", "program": "dft", "known_error": "In our tests of r²SCAN on semiconductors and insulators without moments, the bulk modulus was typically 6% from the measured one (167 crystals), and the shear modulus 4%, mostly too high (57)."}, "notes": ["The constants are the independent ones, in Voigt's notation, with x along a and y in the plane of a and b.", "The first three moduli are a polycrystal's, as Hill's means of Reuss's and Voigt's bounds, and they give the sound speeds and the Debye temperature. The hydrostatic bulk modulus is a single crystal's, in the limit of zero pressure. The minimum conductivity is Cahill's estimate of what vibrations alone would carry in the same solid fully disordered, at high temperature, and isn't the crystal's.", "An elastically stable crystal can still have unstable vibrations.", "The values leave out spin–orbit coupling.", "The remaining notes are on the crystal's structure and ground state.", "The gap in r²SCAN is typically 20 to 30% too narrow, by our tests."], "structure": {"cell": {"a": 8.152, "c": 14.552}, "sites": [["Hf", "6c", 0, 0, 0.2246], ["Nb", "18f", 0.0212, 0.21, 0.4226], ["O", "18f", 0.0222, 0.204, 0.6726], ["O", "18f", 0.0818, 0.5044, 0.8305]], "relaxed_in": "r²SCAN", "starting_structure": "a guess, made by putting other elements into another crystal's structure, and relaxing or resizing it with learned potentials"}, "values": {"bulk_modulus_GPa": 152, "shear_modulus_GPa": 69.5, "young_modulus_GPa": 181, "poisson_ratio": 0.3, "elastically_stable": true, "elastic_constants_GPa": {"C11": 245, "C12": 114, "C13": 104, "C33": 234, "C44": 87.4, "C14": 23.9, "C15": -17.3}, "density_g_per_cm3": 6.58, "hydrostatic_bulk_modulus_GPa": 152, "bulk_modulus_bounds_GPa": [152, 152], "shear_modulus_bounds_GPa": [64.3, 74.7], "universal_anisotropy_index": 0.81, "bulk_over_shear_modulus": 2.19, "young_moduli_along_x_y_z_GPa": [156, 156, 173], "linear_compressibilities_along_x_y_z_per_TPa": [2.08, 2.08, 2.42], "longitudinal_sound_speed_km_per_s": 6.1, "transverse_sound_speed_km_per_s": 3.25, "mean_sound_speed_km_per_s": 3.63, "debye_temperature_K": 449, "minimum_lattice_thermal_conductivity_W_per_m_K": 1.2}, "ground_state": {"method": "r²SCAN", "program": "dft", "energy_above_hull_meV_per_atom": 0, "magnetic_order": "none"}, "run_times": {"this_property": ["r²SCAN relaxation in a fixed cell for the elastic constants, 5 runs (20 atoms, 81 k-points): from 11 s (3 steps) to 53 s (6 steps) on 16 vCPUs (AMD EPYC), summing to 3.4 min."]}}